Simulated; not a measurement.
{"material": "Pmmn RuB₂(001) on I-42d CdSnAs₂(110)", "family": "metals on semiconductors and insulators", "design": {"substrate": "CdSnAs2", "film": "RuB2", "fit": 1}, "method": "One abrupt interface between two stoichiometric slabs in vacuum, at 0 K, with the film strained to the substrate. Indices are on the axes of each space group's standard setting. Each crystal was relaxed beforehand in r²SCAN+rVV10 in VASP. The learned potential PET-MAD ranked its faces and endings, and with D3 chose the arrangement, and but for magnetic metals and some other magnets set the film's thinning and inner displacements and each slab's far face, which DFT holds as they are. r²SCAN+rVV10 in our DFT code (PAW, 480 eV, dipole correction) relaxed up to 6 Å on each side of the interface, and the same atoms of each slab alone, for up to three pairs of endings. The values are those of the pair with the highest work of separation less the cost of its two cuts, which is the potential's less what the bare slabs gain in DFT. Band edges are those of the unstrained bulk crystals in HSE06, plus any spin–orbit shift from r²SCAN in VASP, lined up by the atoms' potentials in each slab's middle, and followed to the interface along any field there.", "check_against_measurements": {"summary": "The barriers were compared with published measurements on 249 pairs, whatever face was measured and with a pair's two barriers related by its measured gap, and were 0.45 eV off for electrons and 0.53 for holes (root mean square), with the largest misses on wide gaps. Their differences between two substrates under one metal beat predicting none, though for electrons only narrowly without the gaps of over 5 eV, but those between two metals on one substrate didn't: they were 0.44 eV off against 0.38, though 70% of those measured at 0.2 eV or more had the right sign. The works were compared with those of 62 pairs, mostly from liquid drops on ceramics or glass and then raised by 28% (the median by which the solid metals' calculated surface energies exceed their liquids' measured surface tensions), and were 0.76 J/m² too high on average, most of all on nitrides, SiC and diamond, and their differences were worse than predicting none (1.04 against 0.54 J/m²). The dipole is unchecked. Where two metals' barriers were calculated to differ by 0.65 eV or more, the measured difference was typically a third of that, so a ranking of metals is the calculation's, and may not hold in real contacts. The 25 electron barriers that were calculated at 0.6 eV or less, with 1.5 eV or more for holes, were 0.5 eV too low on average. About a fifth of the library was added after this comparison: most of its magnets, ordered alloys and semimetals, every crystal of over 24 atoms, and those with Pr, Nd or a noble gas. Eleven electron barriers with those metals, seven of them Cr's, were then 0.77 eV off, or 0.43 without Cr on BN, which was 2.2 eV too low. Three more were stopped unfinished.", "properties": {"electron barrier": {"bar": "missed, with an error in a change of substrate of 0.63 eV, against a bar of 0.40 and 1.31 for predicting no change", "least_change_taken_as_resolved": "0.65 eV"}, "hole barrier": {"bar": "missed, with an error in a change of substrate of 0.80 eV, against a bar of 0.40 and 1.71 for predicting no change", "least_change_taken_as_resolved": "0.8 eV"}}, "failed": {"a barrier's change between two metals on one substrate": "an error of 0.44 eV, against a bar of 0.40 and 0.38 for predicting no change", "work of separation": "an error in a change of 1.04 J/m², against a bar of 0.45 and 0.54 for predicting no change"}}, "known_limit": "Against measurements of liquid metals on crystals with a gap, this method's works of separation did worse than predicting no change. They are those of ideal, clean faces, and can be many times the measured ones, above all on diamond, SiC and nitrides. Our DFT code often warns that a k-mesh, which is shifted off Γ, lacks the crystal's symmetry. For 107 bulk crystals with that warning, the HSE06 gaps were within 0.1 eV of VASP's. Its effect on the slabs is untested.", "warnings": ["Nothing tests how far the two crystals would react in time, or whether this interface could be grown. Other faces, endings or oxygen contents can give very different values."], "caution": "Some of these results are doubtful; see the notes after them.", "substrate": {"formula": "CdSnAs2", "space_group": "I-42d", "lattice_lengths_A": [6.121, 6.121, 11.989], "face": "(110)", "cells_in_the_ending": 1, "outer_planes_before_relaxing": "CdSnAs₂, CdSnAs₂ at 2.2 Å", "on_the_relaxed_bare_face": "each element's outermost atom lies at a depth of 0.0 Å for As, 0.9 Å for Cd and 0.9 Å for Sn", "hse06_gap_eV": 0.19, "r2scan_rvv10_gap_without_spin_orbit_coupling_eV": 0.05, "spin_orbit_coupling_included": true, "bare_ionisation_energy_eV": 5.1, "bare_electron_affinity_eV": 4.91}, "film": {"formula": "RuB2", "space_group": "Pmmn", "lattice_lengths_A": [2.861, 4.645, 4.038], "face": "(001)", "cells_in_the_ending": 1, "outer_planes_before_relaxing": "Ru, B₂ at 0.8 Å, B₂ at 2.0 Å, Ru at 2.8 Å", "on_the_relaxed_bare_face": "each element's outermost atom lies at a depth of 0.0 Å for Ru and 0.7 Å for B", "note": "The lattice lengths are the unstrained crystal's, and the bare levels the strained film's.", "bare_work_function_eV": 3.53}, "fit": "8 cells of RuB₂(001) on 2 of CdSnAs₂(110), with [210] along [1-11], in 103.8 Å² and 232 atoms; the film is strained by +0.7% and −3.0% in the plane and +0.6% along its normal", "values": {"electron_barrier_eV": -0.1, "hole_barrier_eV": 0.29, "work_of_separation_J_per_m2": 2.14, "shortest_distance_across_A": 2.08, "interface_dipole_eV": -1.28}, "standard_errors": {"electron_barrier_eV": 0.2, "hole_barrier_eV": 0.2, "interface_dipole_eV": 0.2}, "definitions": {"electron_barrier_eV": "The substrate's conduction edge less the Fermi level.", "hole_barrier_eV": "The Fermi level less the substrate's valence edge.", "work_of_separation_J_per_m2": "The energy to part the interface into two relaxed slabs, with the film still strained.", "shortest_distance_across_A": "The shortest distance between an atom of the substrate and one of the film.", "interface_dipole_eV": "How far joining raises the film's levels against the substrate's, from where a common vacuum level puts them.", "standard_errors": "Rough allowances for tied endings, a field in a slab, charge in r²SCAN's bands or a semimetal's gap on the k-mesh. They aren't statistical, and leave out the method's own error."}, "search": ["the learned potential PET-MAD, with D3's dispersion, relaxed 32 placings, and has a work of separation of 2.22 J/m² for this one", "CdSnAs₂ ends, before relaxing and in one cell of its face, in CdSnAs₂, CdSnAs₂ at 2.2 Å", "RuB₂ ends, before relaxing and in one cell of its face, in Ru, B₂ at 0.8 Å, B₂ at 2.0 Å, Ru at 2.8 Å"], "other_endings": [], "bonding": "shortest distance across 2.08 Å (B–As, the film's atom first); contacts within 1.17 times their covalent radii and 0.7 Å of both atoms' shortest: B–As 3.9 per nm² at 2.08–2.17 Å, B–Cd 1.0 per nm² at 2.49 Å, Ru–As 4.8 per nm² at 2.53–2.80 Å, Ru–Sn 2.9 per nm² at 2.67–2.78 Å, Ru–Cd 3.9 per nm² at 2.76–2.94 Å", "structure": {"cell_A": [[7.394, 0.0, 0.0], [2.741, 14.036, 0.0], [0.0, 0.0, 48.0]], "symbols": "As Cd Sn As As Cd Sn As As Cd Sn As As Cd Sn As As Cd Sn As As Cd Sn As As Cd Sn As As Cd Sn As As Cd Sn As As Cd Sn As As Cd Sn As As Cd Sn As As Cd Sn As As Cd Sn As As Cd Sn As As Cd Sn As As Cd Sn As As Cd Sn As As Cd Sn As As Cd Sn As As Cd Sn As As Cd Sn As Ru B B B B Ru Ru B B B B Ru Ru B B B B Ru Ru B B B B Ru Ru B B B B Ru Ru B B B B Ru Ru B B B B Ru Ru B B B B Ru Ru B B B B Ru Ru B B B B Ru Ru B B B B Ru Ru B B B B Ru Ru B B B B Ru Ru B B B B Ru Ru B B B B Ru Ru B B B B Ru Ru B B B B Ru Ru B B B B Ru Ru B B B B Ru Ru B B B B Ru Ru B B B B Ru Ru B B B B Ru Ru B B B B Ru Ru B B B B Ru", "substrate_atoms": 88, "positions_from_the_learned_potential_A": [[2.46, 6.3, 6.62], [2.22, 3.85, 7.48], [4.64, 7.2, 7.48], [7.24, 2.71, 6.89], [6.32, 6.18, 9.17], [1.46, 6.98, 9.01], [6.2, 3.55, 9.14], [3.75, 2.62, 9.21], [7.42, 2.66, 11.31], [5.05, 7.03, 11.36], [2.51, 3.5, 11.34], [2.56, 6.13, 11.31], [3.74, 2.62, 13.47], [6.23, 3.51, 13.49], [1.37, 7.02, 13.49], [6.29, 6.16, 13.51], [2.6, 6.16, 15.63], [2.53, 3.51, 15.65], [5.07, 7.02, 15.65], [7.43, 2.62, 15.67], [6.27, 6.13, 17.8], [1.37, 7.02, 17.82], [6.23, 3.51, 17.82], [3.76, 2.65, 17.84], [7.46, 2.65, 19.96], [5.07, 7.02, 19.98], [2.53, 3.51, 19.98], [2.57, 6.13, 20.0], [3.74, 2.62, 22.12], [6.23, 3.51, 22.14], [1.37, 7.02, 22.14], [6.29, 6.16, 22.16], [2.6, 6.07, 24.27], [2.46, 3.4, 24.28], [5.06, 7.01, 24.31], [7.33, 2.66, 24.35], [6.19, 6.08, 26.5], [8.57, 7.14, 26.18], [6.36, 3.4, 26.72], [3.62, 2.69, 26.52], [5.05, 3.15, 29.64], [3.27, 13.69, 29.06], [1.65, 2.86, 28.3], [2.17, 6.54, 29.57], [7.53, 13.32, 6.62], [7.29, 10.86, 7.48], [6.97, 0.18, 7.48], [4.92, 9.73, 6.89], [4.0, 13.2, 9.17], [6.53, 14.0, 9.01], [3.87, 10.57, 9.14], [8.81, 9.63, 9.21], [5.09, 9.68, 11.31], [7.38, 0.01, 11.36], [7.58, 10.52, 11.34], [7.63, 13.15, 11.31], [8.8, 9.63, 13.47], [3.9, 10.53, 13.49], [6.44, 14.04, 13.49], [3.97, 13.18, 13.51], [7.66, 13.18, 15.63], [7.6, 10.53, 15.65], [2.74, 14.04, 15.65], [5.11, 9.63, 15.67], [3.94, 13.14, 17.8], [6.44, 14.04, 17.82], [3.9, 10.53, 17.82], [8.83, 9.67, 17.84], [5.13, 9.67, 19.96], [2.74, 14.04, 19.98], [7.6, 10.53, 19.98], [7.64, 13.14, 20.0], [8.8, 9.63, 22.12], [3.9, 10.53, 22.14], [6.44, 14.04, 22.14], [3.97, 13.18, 22.16], [7.66, 13.16, 24.29], [7.6, 10.53, 24.28], [7.38, 0.04, 24.33], [5.12, 9.64, 24.3], [3.92, 13.2, 26.54], [3.67, 0.07, 26.41], [3.9, 10.57, 26.42], [8.84, 9.7, 26.43], [5.13, 9.91, 28.62], [4.99, 7.32, 28.48], [7.78, 10.52, 28.72], [7.63, 13.17, 28.59], [3.53, 13.63, 41.38], [8.88, 13.88, 40.7], [3.38, 11.62, 40.7], [0.18, 0.28, 39.54], [4.14, 12.94, 39.54], [5.58, 0.47, 38.65], [3.53, 13.63, 37.47], [8.92, 13.83, 36.61], [3.35, 11.68, 36.62], [0.2, 0.28, 35.49], [4.13, 12.95, 35.5], [5.58, 0.47, 34.64], [3.52, 13.63, 33.44], [8.92, 13.83, 32.55], [3.34, 11.68, 32.54], [0.22, 0.24, 31.41], [4.12, 12.95, 31.42], [5.55, 0.46, 30.64], [2.98, 1.35, 41.38], [0.94, 1.6, 40.7], [5.58, 13.38, 40.7], [2.37, 2.04, 39.54], [3.59, 0.66, 39.54], [7.78, 2.22, 38.65], [2.98, 1.35, 37.47], [0.98, 1.54, 36.61], [5.54, 13.44, 36.62], [2.39, 2.03, 35.49], [3.58, 0.67, 35.5], [7.77, 2.23, 34.64], [2.97, 1.33, 33.46], [0.98, 1.55, 32.55], [5.52, 13.42, 32.56], [2.4, 1.96, 31.39], [3.53, 0.68, 31.44], [7.78, 2.23, 30.63], [2.16, 6.61, 41.38], [7.51, 6.86, 40.7], [2.01, 4.61, 40.7], [1.55, 7.3, 39.54], [2.77, 5.92, 39.54], [6.95, 7.49, 38.65], [2.16, 6.61, 37.47], [7.55, 6.81, 36.61], [1.98, 4.66, 36.62], [1.57, 7.3, 35.49], [2.76, 5.93, 35.5], [6.95, 7.49, 34.64], [2.17, 6.62, 33.44], [7.56, 6.8, 32.56], [1.95, 4.64, 32.57], [1.59, 7.31, 31.47], [2.78, 5.91, 31.5], [6.99, 7.48, 30.67], [5.18, 3.1, 41.38], [3.13, 3.35, 40.7], [5.03, 1.1, 40.7], [4.56, 3.79, 39.54], [5.79, 2.41, 39.54], [2.57, 3.98, 38.65], [5.17, 3.1, 37.47], [3.17, 3.3, 36.61], [4.99, 1.15, 36.62], [4.58, 3.79, 35.49], [5.77, 2.42, 35.5], [2.57, 3.98, 34.65], [5.17, 3.09, 33.46], [3.14, 3.26, 32.57], [4.96, 1.14, 32.57], [4.55, 3.78, 31.54], [5.78, 2.41, 31.49], [2.57, 3.98, 30.65], [4.35, 8.37, 41.38], [2.31, 8.62, 40.7], [4.2, 6.36, 40.7], [3.74, 9.06, 39.54], [4.97, 7.67, 39.54], [9.15, 9.24, 38.65], [4.35, 8.37, 37.47], [2.35, 8.56, 36.61], [4.17, 6.42, 36.62], [3.76, 9.05, 35.49], [4.95, 7.69, 35.5], [9.15, 9.25, 34.64], [4.38, 8.38, 33.47], [2.41, 8.58, 32.56], [4.2, 6.45, 32.57], [3.81, 9.01, 31.42], [4.94, 7.73, 31.41], [9.15, 9.25, 30.65], [7.37, 4.86, 41.38], [5.32, 5.11, 40.7], [7.22, 2.85, 40.7], [6.75, 5.55, 39.54], [7.98, 4.17, 39.54], [4.76, 5.73, 38.65], [7.36, 4.86, 37.47], [5.36, 5.05, 36.61], [7.18, 2.91, 36.62], [6.77, 5.54, 35.49], [7.96, 4.18, 35.5], [4.76, 5.74, 34.65], [7.37, 4.86, 33.47], [5.39, 5.06, 32.59], [7.18, 2.92, 32.56], [6.79, 5.49, 31.42], [7.93, 4.23, 31.42], [4.76, 5.71, 30.69], [6.55, 10.12, 41.38], [4.5, 10.37, 40.7], [6.4, 8.12, 40.7], [5.93, 10.81, 39.54], [7.16, 9.43, 39.54], [3.94, 11.0, 38.65], [6.54, 10.12, 37.47], [4.54, 10.32, 36.61], [6.36, 8.17, 36.62], [5.95, 10.8, 35.49], [7.14, 9.44, 35.5], [3.94, 11.0, 34.64], [6.56, 10.13, 33.45], [4.55, 10.33, 32.54], [6.35, 8.19, 32.54], [5.99, 10.77, 31.42], [7.12, 9.5, 31.42], [4.0, 10.98, 30.61], [8.74, 11.87, 41.38], [6.69, 12.12, 40.7], [8.59, 9.87, 40.7], [8.12, 12.57, 39.54], [9.35, 11.18, 39.54], [6.13, 12.75, 38.65], [8.74, 11.88, 37.47], [6.73, 12.07, 36.61], [8.55, 9.93, 36.62], [8.14, 12.56, 35.49], [9.33, 11.2, 35.5], [6.13, 12.75, 34.64], [8.74, 11.88, 33.46], [6.74, 12.08, 32.55], [8.57, 9.93, 32.54], [8.21, 12.51, 31.42], [9.33, 11.24, 31.4], [6.18, 12.77, 30.63]], "relaxed_positions_A": [[2.46, 6.3, 6.62], [2.22, 3.85, 7.48], [4.64, 7.2, 7.48], [7.24, 2.71, 6.89], [6.32, 6.18, 9.17], [1.46, 6.98, 9.01], [6.2, 3.55, 9.14], [3.75, 2.62, 9.21], [7.42, 2.66, 11.31], [5.05, 7.03, 11.36], [2.51, 3.5, 11.34], [2.56, 6.13, 11.31], [3.74, 2.62, 13.47], [6.23, 3.51, 13.49], [1.37, 7.02, 13.49], [6.29, 6.16, 13.51], [2.6, 6.16, 15.63], [2.53, 3.51, 15.65], [5.07, 7.02, 15.65], [7.43, 2.62, 15.67], [6.27, 6.13, 17.8], [1.37, 7.02, 17.82], [6.23, 3.51, 17.82], [3.76, 2.65, 17.84], [7.46, 2.65, 19.96], [5.07, 7.02, 19.98], [2.53, 3.51, 19.98], [2.57, 6.13, 20.0], [3.74, 2.62, 22.12], [6.23, 3.51, 22.14], [1.37, 7.02, 22.14], [6.29, 6.16, 22.16], [2.61, 6.04, 24.25], [2.42, 3.36, 24.28], [5.06, 7.01, 24.3], [7.28, 2.65, 24.37], [6.18, 6.1, 26.49], [8.56, 7.16, 26.12], [6.36, 3.43, 26.77], [3.67, 2.63, 26.5], [4.93, 3.14, 29.65], [3.14, 13.9, 28.96], [1.74, 2.78, 28.34], [2.28, 6.54, 29.6], [7.53, 13.32, 6.62], [7.29, 10.86, 7.48], [6.97, 0.18, 7.48], [4.92, 9.73, 6.89], [4.0, 13.2, 9.17], [6.53, 14.0, 9.01], [3.87, 10.57, 9.14], [8.81, 9.63, 9.21], [5.09, 9.68, 11.31], [7.38, 0.01, 11.36], [7.58, 10.52, 11.34], [7.63, 13.15, 11.31], [8.8, 9.63, 13.47], [3.9, 10.53, 13.49], [6.44, 14.04, 13.49], [3.97, 13.18, 13.51], [7.66, 13.18, 15.63], [7.6, 10.53, 15.65], [2.74, 14.04, 15.65], [5.11, 9.63, 15.67], [3.94, 13.14, 17.8], [6.44, 14.04, 17.82], [3.9, 10.53, 17.82], [8.83, 9.67, 17.84], [5.13, 9.67, 19.96], [2.74, 14.04, 19.98], [7.6, 10.53, 19.98], [7.64, 13.14, 20.0], [8.8, 9.63, 22.12], [3.9, 10.53, 22.14], [6.44, 14.04, 22.14], [3.97, 13.18, 22.16], [7.68, 13.15, 24.26], [7.59, 10.53, 24.26], [7.39, 0.05, 24.33], [5.12, 9.63, 24.3], [3.93, 13.17, 26.52], [3.71, 0.01, 26.39], [3.92, 10.54, 26.42], [8.85, 9.7, 26.4], [5.19, 9.97, 28.64], [5.02, 7.34, 28.49], [7.86, 10.5, 28.72], [7.63, 13.15, 28.61], [3.54, 13.64, 41.41], [8.89, 13.89, 40.73], [3.39, 11.63, 40.73], [0.19, 0.29, 39.57], [4.15, 12.94, 39.57], [5.59, 0.48, 38.68], [3.54, 13.64, 37.5], [8.93, 13.83, 36.65], [3.36, 11.69, 36.65], [0.2, 0.28, 35.53], [4.14, 12.96, 35.53], [5.59, 0.48, 34.67], [3.53, 13.64, 33.45], [8.92, 13.83, 32.56], [3.34, 11.67, 32.57], [0.23, 0.24, 31.41], [4.14, 12.94, 31.44], [5.54, 0.5, 30.65], [2.99, 1.35, 41.41], [0.95, 1.6, 40.73], [5.58, 13.39, 40.73], [2.38, 2.04, 39.57], [3.6, 0.66, 39.57], [7.78, 2.23, 38.68], [2.99, 1.36, 37.5], [0.99, 1.55, 36.65], [5.55, 13.44, 36.65], [2.4, 2.04, 35.53], [3.59, 0.67, 35.53], [7.79, 2.24, 34.67], [2.97, 1.34, 33.48], [0.99, 1.56, 32.56], [5.54, 13.42, 32.6], [2.42, 1.96, 31.41], [3.53, 0.7, 31.46], [7.8, 2.24, 30.65], [2.17, 6.62, 41.41], [7.52, 6.87, 40.73], [2.02, 4.61, 40.73], [1.56, 7.31, 39.57], [2.78, 5.93, 39.57], [6.96, 7.5, 38.68], [2.17, 6.62, 37.5], [7.56, 6.81, 36.65], [1.99, 4.67, 36.65], [1.58, 7.3, 35.53], [2.77, 5.94, 35.53], [6.96, 7.49, 34.67], [2.18, 6.62, 33.47], [7.55, 6.8, 32.58], [1.93, 4.64, 32.6], [1.59, 7.31, 31.51], [2.78, 5.91, 31.55], [6.97, 7.5, 30.69], [5.18, 3.11, 41.41], [3.14, 3.36, 40.73], [5.03, 1.1, 40.73], [4.57, 3.8, 39.57], [5.8, 2.42, 39.57], [2.58, 3.99, 38.68], [5.18, 3.11, 37.5], [3.18, 3.3, 36.65], [5.0, 1.16, 36.65], [4.59, 3.79, 35.53], [5.78, 2.43, 35.53], [2.58, 3.99, 34.67], [5.18, 3.1, 33.49], [3.14, 3.27, 32.61], [4.97, 1.15, 32.6], [4.58, 3.8, 31.59], [5.78, 2.42, 31.52], [2.62, 3.98, 30.68], [4.36, 8.37, 41.41], [2.32, 8.62, 40.73], [4.21, 6.37, 40.73], [3.75, 9.06, 39.57], [4.97, 7.68, 39.57], [9.15, 9.25, 38.68], [4.36, 8.37, 37.5], [2.36, 8.57, 36.65], [4.18, 6.42, 36.65], [3.77, 9.06, 35.53], [4.96, 7.69, 35.53], [9.16, 9.25, 34.66], [4.38, 8.38, 33.49], [2.42, 8.58, 32.6], [4.21, 6.46, 32.61], [3.82, 9.01, 31.43], [4.93, 7.74, 31.42], [9.16, 9.22, 30.68], [7.38, 4.86, 41.41], [5.33, 5.11, 40.73], [7.23, 2.86, 40.73], [6.76, 5.55, 39.57], [7.99, 4.17, 39.57], [4.77, 5.74, 38.68], [7.37, 4.87, 37.5], [5.37, 5.06, 36.65], [7.19, 2.91, 36.65], [6.78, 5.55, 35.53], [7.97, 4.18, 35.53], [4.77, 5.74, 34.67], [7.37, 4.87, 33.49], [5.41, 5.08, 32.61], [7.2, 2.94, 32.59], [6.81, 5.5, 31.42], [7.93, 4.24, 31.42], [4.74, 5.71, 30.7], [6.56, 10.13, 41.41], [4.51, 10.38, 40.73], [6.4, 8.12, 40.73], [5.94, 10.82, 39.57], [7.17, 9.44, 39.57], [3.95, 11.0, 38.68], [6.55, 10.13, 37.5], [4.55, 10.32, 36.65], [6.37, 8.18, 36.65], [5.96, 10.81, 35.53], [7.15, 9.45, 35.53], [3.95, 11.01, 34.66], [6.57, 10.14, 33.47], [4.56, 10.33, 32.56], [6.36, 8.19, 32.58], [6.0, 10.78, 31.44], [7.14, 9.51, 31.44], [4.01, 10.99, 30.64], [8.75, 11.88, 41.41], [6.7, 12.13, 40.73], [8.6, 9.88, 40.73], [8.13, 12.57, 39.57], [9.36, 11.19, 39.57], [6.14, 12.76, 38.68], [8.74, 11.88, 37.5], [6.74, 12.08, 36.65], [8.56, 9.93, 36.65], [8.15, 12.56, 35.53], [9.34, 11.2, 35.53], [6.14, 12.76, 34.68], [8.76, 11.89, 33.48], [6.75, 12.1, 32.59], [8.58, 9.94, 32.57], [8.23, 12.53, 31.43], [9.32, 11.24, 31.41], [6.2, 12.79, 30.67]], "largest_force_eV_per_A": 0.041}, "notes_on_the_results": {"warnings": ["r²SCAN inverts CdSnAs₂'s bands, at least with spin–orbit coupling, so its shifts are those of its p and s levels at Γ, which were told apart once beforehand. Its edges are less sure for that.", "The Fermi level has reached r²SCAN's own conduction band, whose carriers hold it back, so the barriers are less sure. The edges are read just behind the relaxed atoms.", "A negative barrier's size isn't reliable, since the edges were corrected after the charge had settled, and the k-mesh misses the band's extremum. It means that there is little or no barrier, and that the other is about the gap.", "The joined cell has rearranged, moving an atom of As in CdSnAs₂ by 2.8 Å, and another search could end elsewhere.", "The crystals have begun to react or mix, and the values include that. These atoms have lost at least half of their shortest bonds to their own crystal, and are bonded to the other: 2 As of CdSnAs₂ (from Sn to B) and 1 Sn of CdSnAs₂ (from As to Ru)."]}, "run_times": ["structure search with the learned potential PET-MAD and D3 (232 atoms): 393 s on 16 vCPUs (Intel Xeon).", "r²SCAN+rVV10 potentials and edges of a bulk crystal in our DFT code (8 atoms): 7 s on 16 vCPUs (AMD EPYC).", "HSE06 band edges of a bulk crystal in our DFT code (8 atoms): 13 s on 16 vCPUs (AMD EPYC).", "r²SCAN+rVV10 relaxation of a slab in our DFT code, 3 runs (88 to 232 atoms): 139 to 1,006 s each on 16 vCPUs (Intel Xeon).", "r²SCAN+rVV10 single point of a slab in our DFT code (232 atoms): 343 s on 60 vCPUs (AMD EPYC).", "r²SCAN+rVV10 single point of a slab in our DFT code, 2 runs (88 to 144 atoms): 89 to 132 s each on 16 vCPUs (AMD EPYC, Intel Xeon)."]}